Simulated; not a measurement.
{"formula": "BaP6N12H4", "space_group": "Fmm2", "property": "band gap", "method": {"name": "HSE06, without phonons or spin–orbit coupling, but for the values that name the coupling", "program": "dft", "known_error": "In our tests on crystals other than halides to which it gave 4 to 6 eV, HSE06 missed 14 measured band gaps by 0.4 eV on average, nearly always too narrow, and 28 edges of absorption by as much, either way."}, "notes": ["Coordinates of k are in the reciprocal axes of the conventional cell."], "structure": {"cell": {"a": 8.791, "b": 23.537, "c": 4.986}, "sites": [["Ba", "4a", 0, 0, 0.0004], ["P", "8c", 0, 0.2155, 0.4402], ["P", "16e", 0.163, 0.1019, 0.4876], ["N", "8c", 0, 0.0763, 0.5645], ["N", "8c", 0, 0.2293, 0.1239], ["N", "16e", 0.1469, 0.1735, 0.5135], ["N", "16e", 0.2052, 0.0824, 0.1876], ["H", "16e", 0.25, 0.1933, 0.0077]], "relaxed_in": "r²SCAN", "starting_structure": "a guess, made by putting other elements into another crystal's structure, and relaxing or resizing it with learned potentials"}, "values": {"band_gap_eV": 5.77, "gap_type": "direct", "valence_top_at": "zone-boundary point k = (0, 1, 0)", "conduction_bottom_at": "zone-boundary point k = (0, 1, 0)", "least_direct_gap_eV": 5.77, "band_gap_with_spin_orbit_eV": 5.77}, "ground_state": {"method": "r²SCAN", "program": "dft", "energy_above_hull_meV_per_atom": 0, "band_gap_eV": 4.86, "magnetic_order": "none"}, "notes_on_the_results": {"notes": ["Spin–orbit coupling doesn't change the gap in r²SCAN on this structure, and so is taken not to change HSE06's."]}, "run_times": {"this_property": ["HSE06 single point with band energies (23 atoms, 30 k-points, bands at 4 k-points): 34 s on 16 vCPUs (Intel Xeon).", "r²SCAN+SOC single point with band energies (23 atoms, 36 k-points, with a search for the band edges over many further k-points): 90 s on 16 vCPUs (Intel Xeon).", "Together these used 33 vCPU-minutes.", "Of these, the runs added for a study of the band edges with spin–orbit coupling (methods run: r²SCAN+SOC) used 24 vCPU-minutes.", "A calculation may also rest on runs that weren't added for it."]}}